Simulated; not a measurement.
{"formula": "NaBi3O2(PO4)2", "space_group": "P1", "property": "band gap", "method": {"name": "HSE06, without phonons or spin–orbit coupling, but for the values that name the coupling", "program": "dft", "known_error": "In our tests on 56 compounds of Tl, Pb or Bi, HSE06 without spin–orbit coupling missed the measured gap by 0.5 eV on average, and was usually too wide."}, "notes": ["HSE06's band edges were sought on its k-mesh, at points where the ground state's bands lie at or near their edges, and where its own levels pointed to a narrower gap. So a place that symmetry doesn't fix is usually taken from those bands, and is only rough.", "The change that spin–orbit coupling makes to the gap is from HSE06 made self-consistent with it.", "In our tests on 16 gaps under 4 eV, HSE06 with the coupling was 0.2 eV narrower than measured on average, and it can be 1 eV narrower in an ionic crystal.", "Coordinates of k are in the reciprocal axes of the conventional cell."], "values": {"band_gap_eV": 4.64, "gap_type": "indirect", "valence_top_at": "near k = (0.26, 0.38, −0.43)", "conduction_bottom_at": "zone-boundary point k = (0, 0.5, −0.5)", "least_direct_gap_eV": 4.7, "least_direct_gap_at": "zone-boundary point k = (0, 0.5, −0.5)", "band_gap_with_spin_orbit_eV": 4.04, "least_direct_gap_with_spin_orbit_eV": 4.1}, "structure": {"cell": {"a": 5.614, "b": 6.704, "c": 6.942, "alpha": 107.2, "beta": 109.1, "gamma": 99.65}, "sites": [["Na", "1a", 0, 0, 0], ["Bi", "1a", 0.2211, 0.5581, 0.1049], ["Bi", "1a", 0.4517, 0.169, 0.7579], ["Bi", "1a", 0.7856, 0.3788, 0.3477], ["P", "1a", 0.4348, 0.6313, 0.6914], ["P", "1a", 0.8289, 0.9445, 0.4355], ["O", "1a", 0.0101, 0.9706, 0.6672], ["O", "1a", 0.2551, 0.4897, 0.7622], ["O", "1a", 0.254, 0.6014, 0.4545], ["O", "1a", 0.38, 0.2877, 0.0816], ["O", "1a", 0.5253, 0.8731, 0.8441], ["O", "1a", 0.5995, 0.0434, 0.4365], ["O", "1a", 0.6682, 0.5423, 0.6961], ["O", "1a", 0.7056, 0.6961, 0.2893], ["O", "1a", 0.8582, 0.3187, 0.0417], ["O", "1a", 0.9897, 0.0622, 0.3383]], "relaxed_in": "r²SCAN", "starting_structure": "a guess, made by putting other elements into another crystal's structure, and relaxing or resizing it with learned potentials"}, "ground_state": {"method": "r²SCAN", "program": "dft", "energy_above_hull_meV_per_atom": 0, "band_gap_eV": 3.87, "band_gap_with_spin_orbit_eV": 3.28, "magnetic_order": "none"}, "run_times": {"this_property": ["HSE06 single point with band energies, 2 runs (16 atoms): 21 s (18 k-points, bands at 4 k-points) and 53 s (36 k-points, bands at 7 k-points) on 16 vCPUs (Intel Xeon).", "HSE06+SOC single point with band energies (16 atoms, 18 k-points, bands at 4 k-points): 3.0 min on 16 vCPUs (Intel Xeon).", "Together these used 68 vCPU-minutes."]}}